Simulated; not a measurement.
{"series": "Substitutional Y at the ⟨100⟩ edge dislocation in bcc elements", "what_changes": "the host", "about": "These values are gathered from the members' own records, and the series may have further members that aren't given here. A pair of members is compared in the methods that have both. The methods disagree on it if two put it in opposite orders, each by more than any stated margin, and it's otherwise too close to tell if one is within that margin. Signs are counted likewise. A percentage is null where the mean size is within the margin. Agreement between methods doesn't show that they're right.", "quantities": [{"quantity": "the binding energy at the best place found, in eV (positive for attraction)", "methods_and_checks": ["Plane-wave PAW DFT, on periodic arrays of dislocations 1 to 4 nm apart. PBEsol relaxed the structures, or RPBE those of Fe, Co and Ni, and the other methods are single points. This kind of calculation narrowly missed its check against measurements. r²SCAN gave 9 of 13 bindings within a factor of 1.5 (median error 18%), while H in Al, N in Fe, O in Ta and Ag in Al were 36 to 70% too weak. Differences between like cases had 13 of 16 signs right, but a median error of 53%, where 50% was allowed. That covers only the hosts Al, Fe, Ni, Cu, Ag, Ta and W."], "members": [{"member": "Mo", "PBEsol": 2.49, "r²SCAN": 2.69, "RPBE": 2.47}, {"member": "Ta", "PBEsol": 2.29, "r²SCAN": 2.41, "RPBE": 2.25}, {"member": "W", "PBEsol": 2.92, "r²SCAN": 3.2, "RPBE": 2.89}], "agreement": {"margin": 0.03, "all methods": {"on_each_member's_sign": {"agree": 3, "disagree": 0}, "on_each_pair's_order": {"agree": 3, "disagree": 0}}, "r²SCAN against PBEsol": {"on_each_member's_sign": {"agree": 3, "disagree": 0}, "on_each_pair's_order": {"agree": 3, "disagree": 0}, "mean_difference": 0.2, "mean_absolute_difference_as_percent_of_the_mean_size": 7.8, "mean_absolute_difference_in_changes_between_members_as_percent_of_their_mean_size": 25.4}, "RPBE against PBEsol": {"on_each_member's_sign": {"agree": 3, "disagree": 0}, "on_each_pair's_order": {"agree": 3, "disagree": 0}, "mean_difference": -0.03, "mean_absolute_difference_as_percent_of_the_mean_size": 1.2, "mean_absolute_difference_in_changes_between_members_as_percent_of_their_mean_size": 3.2}}}]}